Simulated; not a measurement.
{"property": "nucleation of a metal on a surface: a small cluster, flat against heaped", "metal": "Pt", "atoms": 5, "substrate": "bare β-Mo₂N(001)", "series": ["Pt clusters on bare β-Mo₂N(001), by the number of atoms", "Clusters of 5 atoms on bare β-Mo₂N(001), by the metal", "Clusters of 5 Pt atoms, by the substrate"], "slab": "The slab was cut from the bulk crystal, with 4 atomic layers. The lowest 2 are held at the bulk's places. Its cell has 96 atoms. In r²SCAN+rVV10 this slab is slightly lower with weak magnetic moments, which may be an artefact of the functional.", "method": "Plane-wave PAW DFT, with a dipole correction, a 3×3 k-mesh and 0.15 eV of Gaussian smearing, from which the energies are extrapolated to none. PBEsol (cutoff 510 eV) chose the structures. r²SCAN+rVV10 (570 eV) and RPBE (510 eV) relaxed those again wherever they give a value, with no wider search. All are on r²SCAN+rVV10's lattice. In the DFT code each final energy had a search for lower electronic states with collinear spins, which doesn't try every magnetic order. There is no spin–orbit, zero-point or thermal term, and no vibrations were calculated. The free atom is in each method's lowest state, which needn't be the real atom's.", "search": "The learned potentials PET-MAD-S v1.6.0 and PET-OMat-S v1.0.0 (with D3) and a third one relaxed 490 random, grown and altered starts, and any that split or came within 4.3 Å of its periodic image was dropped. PBEsol at 450 eV on a 2×2 k-mesh shifted off Γ began to relax 15 of their low structures, and went on with 5, of which 3 had the full settings. A potential also chose some of the relaxations' steps, but every structure here ends on DFT's own forces (at most 0.06 eV/Å, or 0.08 in the other relaxed methods).", "definitions": "A cluster is heaped if an atom sits on top of others, or stands over 1.2 Å above one and clearly further from the slab, so an upright one counts. Any other is called flat, and can be tilted, puckered or even three-dimensional. Either may be a saddle. One under which a bond of the slab has parted counts apart, as reacted. Reactions, alloying and defects weren't searched for. But for their difference, the energies are of the lower of flat and heaped, and a positive binding is a gain.", "known_errors": "This method missed our own marks against measurements. In r²SCAN+rVV10, dimers' binding on metals had a median error of 47% (0.09 eV; always guessing the measured median gives 34%), too strong in 6 of 14, with the right sign in 10 of 11 changes over 0.1 eV. Lone atoms' binding, nearly all on metals, had a median error of 26% (0.53 eV; always guessing the measured median gives 15%), too strong in 21 of 26, with the right sign in 48 of 62 changes over 0.1 eV. Whether the flat cluster of six is the lower gave the observed wetting in 50 of 59 pairs, and wrongly said 'wets' in 9 and 'does not wet' in 0, while guessing that metals alone are wetted gets 50. No nitride, silica or passivated face was among these. A search of twice the effort from another seed, on 25 random pairs of this sort, ended over 0.1 eV lower for 8 of 129 structures and as much higher for 1 (by at most 1.2 eV, or 11% of that one's binding against free atoms). It found 6 forms that the first hadn't, and missed 3. With a denser mesh (and a metal one layer thicker) or a wider sheet, the binding per atom of 12 clusters of four against free atoms moved by at most 0.09 eV (2%). Heaped less flat moved by at most 0.11 eV (10% of its mean size), but for one case whose new search missed the lowest heap, by 2.0 eV.", "doubts": ["Some of these results are doubtful; see the notes after them."], "energies_eV": {"heaped less flat, for the whole cluster (positive if flat is lower)": {"PBEsol": 1.27}, "binding per atom, against lone adatoms": {"PBEsol": -0.01, "r²SCAN+rVV10": 0.03, "RPBE": -0.11}, "binding of the last atom, against a lone adatom": {"PBEsol": 0.51}, "energy per atom over the bulk metal": {"PBEsol": 0.0, "r²SCAN+rVV10": -0.05, "RPBE": -0.19}, "binding per atom, against free atoms": {"PBEsol": 6.42, "r²SCAN+rVV10": 6.16, "RPBE": 5.02}, "binding against two clusters, of 3 and 2 atoms": {"PBEsol": 2.21, "r²SCAN+rVV10": 2.29, "RPBE": 1.88}}, "agreement_on_the_sign": {"binding per atom, against lone adatoms": "too close to tell, as a value is within 0.04 eV of zero"}, "changes_of_form": ["In r²SCAN+rVV10 the heaped cluster became flat.", "In RPBE the heaped cluster became flat."], "structures_in_PBEsol": {"surface_cell_ang": [[12.01, 0.0], [0.0, 12.01]], "flat": {"shape": "planar", "raised_atoms": 0, "distances_between_neighbours_ang": [2.76, 2.76, 2.76, 2.76], "each_atom's_nearest_in_the_slab_ang": ["Mo 2.62, Mo 2.63, Mo 2.75, Mo 2.82", "Mo 2.62, Mo 2.63, Mo 2.75, Mo 2.82", "N 2.14", "Mo 2.62, Mo 2.63, Mo 2.75, Mo 2.82", "Mo 2.62, Mo 2.63, Mo 2.75, Mo 2.82"], "heights_over_the_clean_slab's_highest_atom_but_H_ang": [1.45, 1.45, 1.74, 1.45, 1.45], "largest_move_of_a_slab_atom_but_H_ang": 0.4, "bader_charge_e": -2.77, "atoms'_Hirshfeld_moments_muB": [0.0, 0.0, 0.0, 0.0, 0.0], "moment_of_the_cell_muB": 0.0, "work_function_eV": 4.61, "binding_within_the_cluster_lifted_off_and_frozen_eV": 10.66, "binding_of_that_frozen_cluster_to_the_slab_eV": 21.43, "distance_to_its_periodic_image_ang": 6.5, "atoms_from_its_middle_ang": ["Pt 0.03 -2.75 -0.06", "Pt -0.03 2.75 -0.06", "Pt 0.00 0.00 0.23", "Pt 2.75 -0.03 -0.06", "Pt -2.75 0.03 -0.06"], "nearest_slab_atoms_ang": ["N 0.00 0.00 -1.91", "Mo 1.63 1.63 -1.75", "Mo -1.63 -1.63 -1.75", "Mo -1.53 1.53 -1.84", "Mo 1.53 -1.52 -1.84", "Mo 1.43 -4.38 -1.76", "Mo -4.38 1.43 -1.76", "Mo 4.38 -1.43 -1.76", "Mo -1.43 4.38 -1.76", "Mo -4.43 -1.41 -1.81", "Mo -1.41 -4.43 -1.81", "Mo 1.41 4.43 -1.81", "Mo 4.43 1.41 -1.81", "N 3.08 -3.08 -1.51", "N -3.08 3.08 -1.51"]}, "heaped": {"shape": "three-dimensional", "raised_atoms": 1, "distances_between_neighbours_ang": [2.54, 2.56, 2.58, 2.71, 2.77, 2.98], "each_atom's_nearest_in_the_slab_ang": ["Mo 3.00", "Mo 2.63, Mo 2.70, Mo 2.71, Mo 2.71", "N 1.98", "Mo 2.64, Mo 2.65, Mo 2.67, Mo 2.74", "Mo 2.59, Mo 2.61, Mo 2.72, Mo 2.82"], "heights_over_the_clean_slab's_highest_atom_but_H_ang": [2.84, 1.39, 1.59, 1.42, 1.38], "largest_move_of_a_slab_atom_but_H_ang": 0.47, "bader_charge_e": -2.31, "atoms'_Hirshfeld_moments_muB": [0.0, 0.0, 0.0, 0.0, 0.0], "moment_of_the_cell_muB": 0.0, "work_function_eV": 4.55, "binding_within_the_cluster_lifted_off_and_frozen_eV": 13.71, "binding_of_that_frozen_cluster_to_the_slab_eV": 17.1, "distance_to_its_periodic_image_ang": 6.3, "atoms_from_its_middle_ang": ["Pt 1.35 0.69 1.11", "Pt 2.54 -1.05 -0.34", "Pt -0.40 -0.66 -0.13", "Pt -0.34 2.04 -0.30", "Pt -3.15 -1.03 -0.34"], "nearest_slab_atoms_ang": ["N -0.37 -1.47 -1.93", "Mo -1.97 0.62 -1.97", "Mo -2.02 -2.71 -2.00", "Mo 1.33 0.70 -1.89", "Mo -1.82 3.42 -2.00", "Mo 1.05 3.45 -2.06", "Mo 4.09 -2.54 -1.98", "Mo 1.22 -2.64 -2.09", "Mo 4.09 0.37 -2.05", "Mo -4.80 0.36 -2.00", "Mo -4.85 -2.51 -2.04", "N -0.40 5.02 -1.78"]}}, "lone_adatom": {"binding_against_the_free_atom_eV": {"PBEsol": 6.43, "r²SCAN+rVV10": 6.12, "RPBE": 5.13}, "in_PBEsol": {"each_atom's_nearest_in_the_slab_ang": ["Mo 2.67, Mo 2.67, Mo 2.72, Mo 2.72"], "heights_over_the_clean_slab's_highest_atom_but_H_ang": [1.44], "largest_move_of_a_slab_atom_but_H_ang": 0.08, "bader_charge_e": -0.73, "atoms'_Hirshfeld_moments_muB": [0.0], "moment_of_the_cell_muB": 0.0, "work_function_eV": 4.05}}, "free_atom's_unpaired_electrons": {"PBEsol": 2.0, "r²SCAN+rVV10": 2.0, "RPBE": 2.0}, "bulk_metal_cohesive_energy_eV": {"PBEsol": 6.41, "r²SCAN+rVV10": 6.11, "RPBE": 4.83}, "clean_slab_in_PBEsol": {"work_function_eV": 3.91}, "other_runs": "Those of the lone adatom, the clean slab and the other references are in this pair's record of two atoms, and each smaller cluster's in its own.", "notes_on_the_results": {"doubts": ["With 2 and 3 Pt a reacted structure lies lower in PBEsol, so the intact ones that the energies use are only metastable.", "The program questioned the state or energy of the free atom in PBEsol (fractionally_occupied_shell).", "The clean slab is magnetic in r²SCAN+rVV10, which may be an artefact, and the energies there include whatever of that magnetism the metal quenches."]}, "run_times": ["relaxations with a learned potential, and not DFT, 5 runs (101 atoms): 1 to 20 s each on one shared H100.", "search for a cluster's structures on the learned potential PET-MAD-S v1.6.0 (101 atoms): 637 s on 8 vCPUs (AMD EPYC).", "search for a cluster's structures on the learned potential PET-OMat-S v1.0.0 (101 atoms): 858 s on 8 vCPUs (AMD EPYC).", "PBEsol points of a first look at a cluster, in the DFT code, 7 runs (101 atoms): 83 to 318 s each on 8 vCPUs (AMD EPYC, Intel Xeon).", "PBEsol points of a first look at a cluster (first steps chosen on PET-MAD-S v1.6.0, corrected to them), in the DFT code, 5 runs (101 atoms): 107 to 556 s each on 8 vCPUs (AMD EPYC, AMD EPYC 9755, Intel Xeon).", "PBEsol points of a first look at a cluster (first steps chosen on PET-OMat-S v1.0.0, corrected to them), in the DFT code, 3 runs (101 atoms): 193 to 514 s each on 8 vCPUs (AMD EPYC 9755, Intel Xeon).", "PBEsol points that relax a cluster (first steps chosen on PET-OMat-S v1.0.0, corrected to them), in the DFT code (101 atoms): 99 s on 8 vCPUs (AMD EPYC).", "PBEsol points that relax a cluster (first steps chosen on PET-MAD-S v1.6.0, corrected to them), in the DFT code, 3 runs (101 atoms): 357 to 638 s each on 8 vCPUs (AMD EPYC 9755, Intel Xeon).", "PBEsol points that relax a cluster, in the DFT code (101 atoms): 162 s on 8 vCPUs (AMD EPYC).", "PBEsol points that relax a cluster, with the search for lower states (first steps chosen on PET-OMat-S v1.0.0, corrected to them), in the DFT code (101 atoms): 867 s on 32 vCPUs (AMD EPYC 9755).", "PBEsol points that relax a cluster, with the search for lower states, in the DFT code, 2 runs (101 atoms): 1,085 to 1,362 s each on 32 vCPUs (AMD EPYC 9755).", "PBEsol points that relax a cluster, with the search for lower states (first steps chosen on PET-MAD-S v1.6.0, corrected to them), in the DFT code (101 atoms): 671 s on 32 vCPUs (Intel Xeon).", "r²SCAN+rVV10 points that relax a cluster, with the search for lower states (first steps chosen on PET-OMat-S v1.0.0, corrected to them), in the DFT code (101 atoms): 2,381 s on 32 vCPUs (AMD EPYC 9755).", "RPBE points that relax a cluster, with the search for lower states (first steps chosen on PET-OMat-S v1.0.0, corrected to them), in the DFT code (101 atoms): 1,189 s on 32 vCPUs (AMD EPYC 9755).", "PBEsol single points of a cluster lifted off its slab, with the search for lower states, in the DFT code, 2 runs (5 atoms): 72 to 312 s each on 8 vCPUs (AMD EPYC, Intel Xeon).", "r²SCAN+rVV10 points that relax a cluster, with the search for lower states (first steps chosen on PET-MAD-S v1.6.0, corrected to them), in the DFT code (101 atoms): 6,291 s on 32 vCPUs (Intel Xeon).", "r²SCAN+rVV10 points that relax a cluster, with the search for lower states, in the DFT code (101 atoms): 1,962 s on 32 vCPUs (Intel Xeon).", "RPBE points that relax a cluster, with the search for lower states (first steps chosen on PET-MAD-S v1.6.0, corrected to them), in the DFT code (101 atoms): 1,245 s on 32 vCPUs (AMD EPYC 9755)."]}